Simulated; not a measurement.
{"material": "R-3m KNdTe₂(10-11) on Pc Ag₂ZnSiO₄(010)", "family": "junctions of semiconductors and insulators", "design": {"substrate": "Ag2ZnSiO4", "film": "KNdTe2", "fit": 1}, "method": "One abrupt interface between two stoichiometric slabs in vacuum, at 0 K, with the film strained to the substrate. Indices are on the axes of each space group's standard setting. Each crystal was relaxed beforehand in r²SCAN+rVV10 in VASP. The learned potential PET-MAD ranked its faces and endings, and with D3 chose the arrangement, and but for magnetic metals and some other magnets set the film's thinning and inner displacements and each slab's far face, which DFT holds as they are. r²SCAN+rVV10 in our DFT code (PAW, 480 eV, dipole correction) relaxed up to 6 Å on each side of the interface, and the same atoms of each slab alone, for up to three pairs of endings. The values are those of the pair with the highest work of separation less the cost of its two cuts, which is the potential's less what the bare slabs gain in DFT. Band edges are those of the unstrained bulk crystals in HSE06, plus any spin–orbit shift from r²SCAN in VASP, lined up by the atoms' potentials in each slab's middle, and followed to the interface along any field there.", "check_against_measurements": {"summary": "The valence offsets were compared with published measurements on 103 pairs, whatever face was measured, and the conduction offsets on 40, many of them derived from measured gaps. They were 0.91 and 0.93 eV off (root mean square). Half of the valence offsets were within 0.38 eV, but 19 missed by over 1 eV, and the worst by 3.9 eV. Sorted afterwards, those with a face that is said to be made neutral by a partly filled plane, or with a warning of a field, did no better than predicting no change, and those with a gap of over 6 eV were about 1.2 eV off. The work and the dipole are unchecked. About a fifth of the library was added after this comparison: most of its magnets, ordered alloys and semimetals, every crystal of over 24 atoms, and those with Pr, Nd or a noble gas.", "properties": {"valence offset": {"bar": "missed, with a mean error in a change of 0.92 eV, against a bar of 0.35 and 1.76 for predicting no change", "least_change_taken_as_resolved": "0.95 eV"}, "conduction offset": {"bar": "missed, with a mean error in a change of 0.70 eV, against a bar of 0.35 and 1.42 for predicting no change", "least_change_taken_as_resolved": "0.95 eV"}}}, "warnings": ["The 4f electrons of Nd are held in the core, as for a trivalent atom, by pslibrary's PAW files with an added f projector that was set by agreement with VASP.", "In real KNdTe₂, 4f levels can lie inside this gap, which may then be narrower, and neither code has them.", "Nothing tests how far the two crystals would react in time, or whether this interface could be grown. Other faces, endings or oxygen contents can give very different values."], "caution": "Some of these results are doubtful; see the notes after them.", "substrate": {"formula": "Ag2ZnSiO4", "space_group": "Pc", "lattice_lengths_A": [5.418, 5.459, 8.739], "face": "(010)", "cells_in_the_ending": 1, "outer_planes_before_relaxing": "AgZnO, O at 0.3 Å, AgSiO at 0.8 Å, O at 1.4 Å", "on_the_relaxed_bare_face": "each element's outermost atom lies at a depth of 0.0 Å for O, 0.4 Å for Ag, 0.7 Å for Zn and 0.8 Å for Si", "hse06_gap_eV": 2.18, "r2scan_rvv10_gap_without_spin_orbit_coupling_eV": 0.99, "spin_orbit_coupling_included": true, "bare_ionisation_energy_eV": 6.98, "bare_electron_affinity_eV": 4.8}, "film": {"formula": "KNdTe2", "space_group": "R-3m", "lattice_lengths_A": [4.596, 4.596, 24.346], "face": "(10-11)", "cells_in_the_ending": 2, "outer_planes_before_relaxing": "K, Te₂ at 0.9 Å, Nd₂ at 2.0 Å, Te₂ at 3.0 Å", "on_the_relaxed_bare_face": "each element's outermost atom lies at a depth of 0.0 Å for K, 0.8 Å for Te and 2.1 Å for Nd", "note": "The lattice lengths are the unstrained crystal's, and the bare levels the strained film's.", "hse06_gap_eV": 1.59, "r2scan_rvv10_gap_without_spin_orbit_coupling_eV": 1.52, "spin_orbit_coupling_included": true, "bare_ionisation_energy_eV": 4.39, "bare_electron_affinity_eV": 2.8}, "fit": "2 cells of KNdTe₂(10-11) on 2 of Ag₂ZnSiO₄(010), with [01-1-1] along [001], in 75.3 Å² and 208 atoms; the film is strained by +3.1% and −3.4% in the plane and +0.0% along its normal", "values": {"valence_offset_eV": 1.77, "conduction_offset_eV": 1.18, "work_of_separation_J_per_m2": 0.88, "shortest_distance_across_A": 2.36, "interface_dipole_eV": -0.83, "alignment": "staggered (type II), with the lower conduction edge in Ag₂ZnSiO₄ and the higher valence edge in KNdTe₂"}, "standard_errors": {}, "definitions": {"valence_offset_eV": "The film's valence edge less the substrate's.", "conduction_offset_eV": "The film's conduction edge less the substrate's.", "work_of_separation_J_per_m2": "The energy to part the interface into two relaxed slabs, with the film still strained.", "shortest_distance_across_A": "The shortest distance between an atom of the substrate and one of the film.", "interface_dipole_eV": "How far joining raises the film's levels against the substrate's, from where a common vacuum level puts them."}, "search": ["the learned potential PET-MAD, with D3's dispersion, relaxed 32 placings, and has a work of separation of 0.89 J/m² for this one", "Ag₂ZnSiO₄ ends, before relaxing and in one cell of its face, in AgZnO, O at 0.3 Å, AgSiO at 0.8 Å, O at 1.4 Å", "KNdTe₂(10-11) is made neutral by a partly filled outer plane, and ends, before relaxing and in 2 cells of its face, in K, Te₂ at 0.9 Å, Nd₂ at 2.0 Å, Te₂ at 3.0 Å", "the potential has no spin, and was given La in place of Nd"], "other_endings": [], "bonding": "shortest distance across 2.36 Å (Nd–O, the film's atom first); contacts within 1.17 times their covalent radii and 0.7 Å of both atoms' shortest: Nd–O 2.7 per nm² at 2.36–2.46 Å, Te–Zn 1.3 per nm² at 2.57 Å, K–O 4.0 per nm² at 2.64–2.81 Å, Te–Ag 2.7 per nm² at 2.76–2.77 Å, K–Si 1.3 per nm² at 2.89 Å", "structure": {"cell_A": [[5.302, 6.947, 0.0], [-5.535, 6.947, 0.0], [0.0, 0.0, 64.0]], "symbols": "O Zn Ag O O Ag Si O O Si Ag O O Ag Zn O O Zn Ag O O Ag Si O O Si Ag O O Ag Zn O O Zn Ag O O Ag Si O O Si Ag O O Ag Zn O O Zn Ag O O Ag Si O O Si Ag O O Ag Zn O O Zn Ag O O Ag Si O O Si Ag O O Ag Zn O O Zn Ag O O Ag Si O O Si Ag O O Ag Zn O O Zn Ag O O Ag Si O O Si Ag O O Ag Zn O O Zn Ag O O Ag Si O O Si Ag O O Ag Zn O O Zn Ag O O Ag Si O O Si Ag O O Ag Zn O O Zn Ag O O Ag Si O O Si Ag O O Ag Zn O K Te Te Nd Nd Te Te K K Te Te Nd Nd Te Te K K Te Te Nd Nd Te Te K K Te Te Nd Nd Te Te K K Te Te Nd Nd Te Te K K Te Te Nd Nd Te Te K", "substrate_atoms": 160, "positions_from_the_learned_potential_A": [[2.25, 6.5, 6.92], [0.16, 3.64, 7.64], [0.1, 6.99, 7.38], [1.98, 3.81, 7.27], [-1.2, 11.98, 7.65], [-2.91, 8.61, 7.42], [2.71, 5.21, 7.77], [-0.59, 8.95, 8.37], [2.27, 5.39, 9.36], [-0.01, 1.7, 9.93], [-0.17, 12.18, 10.09], [-3.95, 8.4, 10.03], [-0.93, 7.34, 10.46], [-2.84, 10.36, 10.46], [2.59, 6.92, 10.51], [-0.52, 9.99, 10.79], [2.24, 6.5, 12.4], [-0.03, 3.46, 12.65], [-0.05, 6.92, 12.7], [1.87, 3.85, 12.72], [-1.27, 11.89, 13.18], [-2.88, 8.67, 13.2], [2.66, 5.18, 13.28], [-0.56, 8.9, 13.81], [2.21, 5.43, 14.84], [0.01, 1.7, 15.36], [-0.22, 12.15, 15.45], [-3.92, 8.42, 15.46], [-0.89, 7.33, 15.92], [-2.82, 10.4, 15.95], [2.62, 6.93, 15.99], [-0.52, 9.97, 16.24], [2.24, 6.5, 17.86], [-0.03, 3.46, 18.11], [-0.05, 6.92, 18.16], [1.87, 3.85, 18.18], [-1.27, 11.89, 18.64], [-2.88, 8.67, 18.66], [2.66, 5.18, 18.74], [-0.56, 8.9, 19.27], [2.21, 5.43, 20.3], [0.01, 1.7, 20.82], [-0.22, 12.15, 20.91], [-3.92, 8.42, 20.92], [-0.89, 7.33, 21.38], [-2.82, 10.4, 21.41], [2.62, 6.93, 21.45], [-0.52, 9.97, 21.7], [2.24, 6.5, 23.32], [-0.03, 3.46, 23.57], [-0.05, 6.92, 23.61], [1.87, 3.85, 23.64], [-1.27, 11.89, 24.1], [-2.88, 8.67, 24.11], [2.66, 5.18, 24.2], [-0.56, 8.9, 24.73], [2.21, 5.43, 25.76], [0.01, 1.7, 26.28], [-0.22, 12.15, 26.37], [-3.92, 8.42, 26.38], [-0.89, 7.33, 26.84], [-2.82, 10.4, 26.87], [2.62, 6.93, 26.91], [-0.52, 9.97, 27.16], [2.38, 6.62, 28.83], [-0.02, 3.48, 29.04], [0.02, 6.66, 28.94], [1.85, 4.02, 28.92], [-1.32, 11.86, 29.81], [-3.11, 8.65, 29.56], [2.61, 5.24, 29.69], [-0.82, 8.68, 29.87], [1.93, 5.46, 31.17], [-0.17, 1.77, 32.03], [-0.56, 11.92, 32.12], [-4.51, 7.94, 32.91], [-1.22, 7.0, 31.97], [2.43, 3.45, 32.11], [2.46, 6.99, 32.26], [-1.17, 9.53, 32.41], [-3.16, 6.5, 6.92], [0.04, 10.59, 7.64], [-5.31, 6.99, 7.38], [1.86, 10.76, 7.27], [-1.09, 5.03, 7.65], [2.51, 8.61, 7.42], [-2.71, 5.21, 7.77], [-0.48, 2.0, 8.37], [-3.14, 5.39, 9.36], [-0.13, 8.65, 9.93], [-0.05, 5.24, 10.09], [1.47, 8.4, 10.03], [4.49, 7.34, 10.46], [2.58, 10.36, 10.46], [-2.83, 6.92, 10.51], [-0.41, 3.04, 10.79], [-3.17, 6.5, 12.4], [-0.15, 10.4, 12.65], [-5.47, 6.92, 12.7], [1.76, 10.8, 12.72], [-1.15, 4.94, 13.18], [2.54, 8.67, 13.2], [-2.76, 5.18, 13.28], [-0.44, 1.95, 13.81], [-3.21, 5.43, 14.84], [-0.11, 8.65, 15.36], [-0.11, 5.2, 15.45], [1.5, 8.42, 15.46], [4.53, 7.33, 15.92], [-2.7, 3.45, 15.95], [-2.8, 6.93, 15.99], [-0.41, 3.03, 16.24], [-3.17, 6.5, 17.86], [-0.15, 10.4, 18.11], [-5.47, 6.92, 18.16], [1.76, 10.8, 18.18], [-1.15, 4.94, 18.64], [2.54, 8.67, 18.66], [-2.76, 5.18, 18.74], [-0.44, 1.95, 19.27], [-3.21, 5.43, 20.3], [-0.11, 8.65, 20.82], [-0.11, 5.2, 20.91], [1.5, 8.42, 20.92], [4.53, 7.33, 21.38], [-2.7, 3.45, 21.41], [-2.8, 6.93, 21.45], [-0.41, 3.03, 21.7], [-3.17, 6.5, 23.32], [-0.15, 10.4, 23.57], [-5.47, 6.92, 23.61], [1.76, 10.8, 23.64], [-1.15, 4.94, 24.1], [2.54, 8.67, 24.11], [-2.76, 5.18, 24.2], [-0.44, 1.95, 24.73], [-3.21, 5.43, 25.76], [-0.11, 8.65, 26.28], [-0.11, 5.2, 26.37], [1.5, 8.42, 26.38], [4.53, 7.33, 26.84], [-2.7, 3.45, 26.87], [-2.8, 6.93, 26.91], [-0.41, 3.03, 27.16], [-3.35, 6.42, 28.7], [-0.32, 10.39, 29.04], [5.17, 7.09, 29.19], [1.61, 10.68, 29.08], [-1.33, 4.83, 29.56], [2.63, 8.77, 29.66], [-2.95, 5.11, 29.59], [0.52, 2.54, 30.76], [-3.52, 5.4, 31.09], [-0.52, 8.42, 31.46], [-0.43, 4.89, 31.89], [1.08, 8.29, 31.74], [4.08, 7.68, 31.37], [2.1, 10.32, 32.23], [-3.11, 7.01, 31.99], [-0.84, 2.89, 33.04], [-2.44, 3.13, 57.08], [-0.4, 10.35, 56.32], [2.32, 6.84, 56.37], [2.39, 4.04, 55.1], [-0.42, 7.51, 55.07], [-0.75, 4.39, 54.26], [-3.48, 7.91, 54.2], [1.12, 11.56, 53.3], [3.93, 8.02, 53.32], [3.29, 4.77, 52.18], [0.53, 8.23, 52.18], [0.24, 5.17, 51.21], [-2.53, 8.64, 51.21], [-2.77, 5.67, 50.17], [0.0, 2.2, 50.17], [-0.83, 12.78, 49.24], [1.94, 9.3, 49.24], [1.34, 5.99, 48.31], [-1.43, 9.46, 48.31], [-1.66, 6.5, 47.28], [1.1, 3.02, 47.28], [-4.67, 7.0, 46.25], [-1.91, 3.53, 46.25], [2.8, 7.16, 45.32], [0.04, 10.63, 45.32], [-0.56, 7.32, 44.39], [2.2, 3.85, 44.39], [-3.57, 7.83, 43.35], [-0.8, 4.35, 43.35], [-1.04, 1.38, 42.32], [-3.81, 4.86, 42.32], [0.9, 8.49, 41.39], [3.66, 5.02, 41.39], [-2.47, 8.65, 40.46], [0.3, 5.18, 40.46], [0.06, 2.21, 39.43], [-2.71, 5.68, 39.43], [2.42, 9.63, 38.28], [-0.35, 13.15, 38.31], [-0.99, 9.88, 37.44], [1.73, 6.3, 37.64], [1.22, 3.12, 36.51], [-1.67, 6.42, 36.52], [-1.67, 3.38, 35.2], [-4.57, 7.19, 35.28], [0.71, 11.17, 34.48], [3.1, 7.04, 34.74], [-0.05, 7.98, 34.28]], "relaxed_positions_A": [[2.25, 6.5, 6.92], [0.16, 3.64, 7.64], [0.1, 6.99, 7.38], [1.98, 3.81, 7.27], [-1.2, 11.98, 7.65], [-2.91, 8.61, 7.42], [2.71, 5.21, 7.77], [-0.59, 8.95, 8.37], [2.27, 5.39, 9.36], [-0.01, 1.7, 9.93], [-0.17, 12.18, 10.09], [-3.95, 8.4, 10.03], [-0.93, 7.34, 10.46], [-2.84, 10.36, 10.46], [2.59, 6.92, 10.51], [-0.52, 9.99, 10.79], [2.24, 6.5, 12.4], [-0.03, 3.46, 12.65], [-0.05, 6.92, 12.7], [1.87, 3.85, 12.72], [-1.27, 11.89, 13.18], [-2.88, 8.67, 13.2], [2.66, 5.18, 13.28], [-0.56, 8.9, 13.81], [2.21, 5.43, 14.84], [0.01, 1.7, 15.36], [-0.22, 12.15, 15.45], [-3.92, 8.42, 15.46], [-0.89, 7.33, 15.92], [-2.82, 10.4, 15.95], [2.62, 6.93, 15.99], [-0.52, 9.97, 16.24], [2.24, 6.5, 17.86], [-0.03, 3.46, 18.11], [-0.05, 6.92, 18.16], [1.87, 3.85, 18.18], [-1.27, 11.89, 18.64], [-2.88, 8.67, 18.66], [2.66, 5.18, 18.74], [-0.56, 8.9, 19.27], [2.21, 5.43, 20.3], [0.01, 1.7, 20.82], [-0.22, 12.15, 20.91], [-3.92, 8.42, 20.92], [-0.89, 7.33, 21.38], [-2.82, 10.4, 21.41], [2.62, 6.93, 21.45], [-0.52, 9.97, 21.7], [2.24, 6.5, 23.32], [-0.03, 3.46, 23.57], [-0.05, 6.92, 23.61], [1.87, 3.85, 23.64], [-1.27, 11.89, 24.1], [-2.88, 8.67, 24.11], [2.66, 5.18, 24.2], [-0.56, 8.9, 24.73], [2.21, 5.43, 25.76], [0.01, 1.7, 26.28], [-0.22, 12.15, 26.37], [-3.92, 8.42, 26.38], [-0.89, 7.33, 26.84], [-2.82, 10.4, 26.87], [2.62, 6.93, 26.91], [-0.52, 9.97, 27.16], [2.38, 6.64, 28.83], [-0.03, 3.45, 29.07], [0.02, 6.65, 28.94], [1.83, 4.04, 28.91], [-1.33, 11.86, 29.77], [-3.13, 8.65, 29.6], [2.6, 5.25, 29.67], [-0.85, 8.66, 29.85], [1.94, 5.47, 31.16], [-0.15, 1.76, 32.03], [-0.52, 11.88, 32.03], [-4.52, 7.9, 32.92], [-1.21, 6.96, 31.95], [2.46, 3.54, 32.2], [2.47, 7.0, 32.24], [-1.22, 9.48, 32.4], [-3.16, 6.5, 6.92], [0.04, 10.59, 7.64], [-5.31, 6.99, 7.38], [1.86, 10.76, 7.27], [-1.09, 5.03, 7.65], [2.51, 8.61, 7.42], [-2.71, 5.21, 7.77], [-0.48, 2.0, 8.37], [-3.14, 5.39, 9.36], [-0.13, 8.65, 9.93], [-0.05, 5.24, 10.09], [1.47, 8.4, 10.03], [4.49, 7.34, 10.46], [2.58, 10.36, 10.46], [-2.83, 6.92, 10.51], [-0.41, 3.04, 10.79], [-3.17, 6.5, 12.4], [-0.15, 10.4, 12.65], [-5.47, 6.92, 12.7], [1.76, 10.8, 12.72], [-1.15, 4.94, 13.18], [2.54, 8.67, 13.2], [-2.76, 5.18, 13.28], [-0.44, 1.95, 13.81], [-3.21, 5.43, 14.84], [-0.11, 8.65, 15.36], [-0.11, 5.2, 15.45], [1.5, 8.42, 15.46], [4.53, 7.33, 15.92], [-2.7, 3.45, 15.95], [-2.8, 6.93, 15.99], [-0.41, 3.03, 16.24], [-3.17, 6.5, 17.86], [-0.15, 10.4, 18.11], [-5.47, 6.92, 18.16], [1.76, 10.8, 18.18], [-1.15, 4.94, 18.64], [2.54, 8.67, 18.66], [-2.76, 5.18, 18.74], [-0.44, 1.95, 19.27], [-3.21, 5.43, 20.3], [-0.11, 8.65, 20.82], [-0.11, 5.2, 20.91], [1.5, 8.42, 20.92], [4.53, 7.33, 21.38], [-2.7, 3.45, 21.41], [-2.8, 6.93, 21.45], [-0.41, 3.03, 21.7], [-3.17, 6.5, 23.32], [-0.15, 10.4, 23.57], [-5.47, 6.92, 23.61], [1.76, 10.8, 23.64], [-1.15, 4.94, 24.1], [2.54, 8.67, 24.11], [-2.76, 5.18, 24.2], [-0.44, 1.95, 24.73], [-3.21, 5.43, 25.76], [-0.11, 8.65, 26.28], [-0.11, 5.2, 26.37], [1.5, 8.42, 26.38], [4.53, 7.33, 26.84], [-2.7, 3.45, 26.87], [-2.8, 6.93, 26.91], [-0.41, 3.03, 27.16], [-3.36, 6.41, 28.69], [-0.31, 10.36, 29.05], [5.19, 7.1, 29.18], [1.62, 10.68, 29.07], [-1.33, 4.83, 29.54], [2.7, 8.81, 29.68], [-2.94, 5.1, 29.58], [0.57, 2.52, 30.77], [-3.5, 5.39, 31.08], [-0.54, 8.39, 31.43], [-0.43, 4.88, 31.95], [1.07, 8.29, 31.68], [4.08, 7.7, 31.34], [2.1, 10.3, 32.26], [-3.11, 6.98, 32.02], [-0.82, 2.9, 33.02], [-2.48, 3.12, 56.94], [-0.44, 10.34, 56.18], [2.27, 6.83, 56.22], [2.34, 4.02, 54.96], [-0.47, 7.5, 54.92], [-0.79, 4.38, 54.11], [-3.53, 7.9, 54.05], [1.07, 11.54, 53.15], [3.88, 8.01, 53.18], [3.24, 4.76, 52.03], [0.49, 8.22, 52.03], [0.2, 5.16, 51.06], [-2.57, 8.63, 51.06], [-2.81, 5.66, 50.03], [-0.05, 2.19, 50.03], [-0.87, 12.77, 49.1], [1.89, 9.29, 49.1], [1.3, 5.98, 48.17], [-1.47, 9.45, 48.17], [-1.71, 6.49, 47.13], [1.06, 3.01, 47.13], [-4.72, 6.99, 46.1], [-1.95, 3.52, 46.1], [2.76, 7.15, 45.17], [-0.01, 10.62, 45.17], [-0.61, 7.31, 44.24], [2.16, 3.84, 44.24], [-3.62, 7.82, 43.21], [-0.85, 4.34, 43.21], [-1.09, 1.37, 42.17], [-3.86, 4.85, 42.17], [0.85, 8.48, 41.24], [3.62, 5.01, 41.24], [-2.52, 8.64, 40.31], [0.25, 5.17, 40.31], [0.01, 2.2, 39.28], [-2.75, 5.67, 39.28], [2.41, 9.64, 38.17], [-0.36, 13.15, 38.21], [-1.03, 9.88, 37.36], [1.7, 6.3, 37.56], [1.19, 3.12, 36.38], [-1.71, 6.41, 36.41], [-1.69, 3.41, 35.16], [-4.58, 7.18, 35.28], [0.67, 11.2, 34.44], [3.12, 7.14, 34.72], [-0.04, 8.01, 34.25]], "largest_force_eV_per_A": 0.057}, "notes_on_the_results": {"warnings": ["KNdTe₂'s bare levels, and so the dipole, are those of its partly filled plane, and may be far from a real surface's. So may the line-up, where the crystals hardly bond.", "The joined cell has rearranged, moving an atom of O in Ag₂ZnSiO₄ by 1.3 Å, and another search could end elsewhere."]}, "run_times": ["structure search with the learned potential PET-MAD and D3 (208 atoms): 590 s on 16 vCPUs (AMD EPYC).", "r²SCAN+rVV10 potentials and edges of a bulk crystal in our DFT code, 2 runs (4 to 16 atoms): 5 to 14 s each on 16 vCPUs (AMD EPYC, Intel Xeon).", "HSE06 band edges of a bulk crystal in our DFT code (16 atoms): 18 s on 16 vCPUs (AMD EPYC).", "HSE06 band edges of a bulk crystal in our DFT code (4 atoms): 37 s on 16 vCPUs (AMD EPYC).", "r²SCAN+rVV10 relaxation of a slab in our DFT code, 3 runs (48 to 208 atoms): 123 to 665 s each on 16 vCPUs (Intel Xeon).", "r²SCAN+rVV10 single point of a slab in our DFT code (208 atoms): 677 s on 60 vCPUs (Intel Xeon).", "r²SCAN+rVV10 single point of a slab in our DFT code, 2 runs (48 to 160 atoms): 90 to 370 s each on 16 vCPUs (Intel Xeon)."]}